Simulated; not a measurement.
{"series": "Adsorption of AlMe3 on GaN(0001)", "what_changes": "how the surface is ended", "about": "These values are gathered from the members' own records, and the series may have further members that aren't given here. A pair of members is compared in the methods that have both. The methods disagree on it if two put it in opposite orders, each by more than any stated margin, and it's otherwise too close to tell if one is within that margin. Signs are counted likewise. A percentage is null where the mean size is within the margin. Agreement between methods doesn't show that they're right.", "quantities": [{"quantity": "adsorption energy, in eV", "methods_and_checks": ["Plane-wave PAW DFT, with one adsorbate in a periodic slab's cell. A learned potential proposed the poses, r²SCAN+rVV10 relaxed the best, and the other functionals took its lowest structure, which they relaxed again on metals and left as it was elsewhere, so another form may be lower in them. Each value is for the lowest structure found in which the adsorbate stays whole, counted from the clean slab and the free adsorbate, and is negative for binding. A member that reacted in every start, or in effect in its lowest structure, is missing. Reactions weren't searched for and no barrier was calculated, so a member with no remark on a lower product may be only metastable too. Members can also differ in their cell, as each one's coverage shows, and unlike surfaces in their slab's thickness and in how fully they're ended."], "members": [{"member": "GaN(0001), with three Cl for every four top Ga atoms", "note": "1.0 per nm²; C bonded to the surface's Ga at 1.99 Å, with 2 Ga–Cl bonds of the slab opened; counted from the monomer, though its vapour can be largely dimers; the search also met a lower product of a reaction, at -1.12 eV in r²SCAN+rVV10; its class is unchecked against measurements", "r²SCAN+rVV10": -0.94, "rev-vdW-DF2": -0.66, "RPBE-D3": -0.73, "HSE06-D3": -1.1, "ωB97M-V": -1.05}, {"member": "GaN(0001), with three F for every four top Ga atoms", "note": "1.0 per nm²; Al bonded to the surface's F at 1.74 Å, with 7 Ga–F bonds of the slab opened; counted from the monomer, though its vapour can be largely dimers; the search also met a lower product of a reaction, at -4.74 eV in r²SCAN+rVV10; its class is unchecked against measurements", "r²SCAN+rVV10": -3.51, "rev-vdW-DF2": -2.96, "RPBE-D3": -2.94, "HSE06-D3": -3.67, "ωB97M-V": -3.4}, {"member": "GaN(0001), with H on three in four of the top Ga atoms", "note": "1.0 per nm²; Al bonded to the surface's H at 1.71 Å; counted from the monomer, though its vapour can be largely dimers; its class is unchecked against measurements", "r²SCAN+rVV10": -1.73, "rev-vdW-DF2": -1.29, "RPBE-D3": -1.21, "HSE06-D3": -1.85, "ωB97M-V": -1.68}, {"member": "GaN(0001), with NH₂ on three in four of the top Ga atoms and NH₃ on the rest", "note": "1.0 per nm²; Al bonded to the surface's N at 2.09 Å; counted from the monomer, though its vapour can be largely dimers; its class is unchecked against measurements", "r²SCAN+rVV10": -1.15, "rev-vdW-DF2": -0.91, "RPBE-D3": -0.99, "HSE06-D3": -1.17, "ωB97M-V": -1.13}, {"member": "GaN(0001), with OH on three in four of the top Ga atoms and H₂O on the rest", "note": "1.0 per nm²; Al bonded to the surface's O at 1.91 Å; counted from a metastable form of the clean slab; counted from the monomer, though its vapour can be largely dimers; the search also met a lower product of a reaction, at -1.40 eV in r²SCAN+rVV10; that product may have a partly filled band, so its energy may depend more than usual on the coverage; its class is unchecked against measurements; its own record has a doubt", "r²SCAN+rVV10": -1.35, "rev-vdW-DF2": -1.08, "RPBE-D3": -0.96, "HSE06-D3": -1.37, "ωB97M-V": -1.27}], "agreement": {"margin": 0.05, "all methods": {"on_each_member's_sign": {"agree": 5, "disagree": 0}, "on_each_pair's_order": {"agree": 9, "disagree": 0, "too_close_to_tell": 1}}, "rev-vdW-DF2 against r²SCAN+rVV10": {"on_each_member's_sign": {"agree": 5, "disagree": 0}, "on_each_pair's_order": {"agree": 10, "disagree": 0}, "mean_difference": 0.356, "mean_absolute_difference_as_percent_of_the_mean_size": 20.5, "mean_absolute_difference_in_changes_between_members_as_percent_of_their_mean_size": 13.8}, "RPBE-D3 against r²SCAN+rVV10": {"on_each_member's_sign": {"agree": 5, "disagree": 0}, "on_each_pair's_order": {"agree": 9, "disagree": 0, "too_close_to_tell": 1}, "mean_difference": 0.37, "mean_absolute_difference_as_percent_of_the_mean_size": 21.3, "mean_absolute_difference_in_changes_between_members_as_percent_of_their_mean_size": 19.8}, "HSE06-D3 against r²SCAN+rVV10": {"on_each_member's_sign": {"agree": 5, "disagree": 0}, "on_each_pair's_order": {"agree": 10, "disagree": 0}, "mean_difference": -0.096, "mean_absolute_difference_as_percent_of_the_mean_size": 5.5, "mean_absolute_difference_in_changes_between_members_as_percent_of_their_mean_size": 7.3}, "ωB97M-V against r²SCAN+rVV10": {"on_each_member's_sign": {"agree": 5, "disagree": 0}, "on_each_pair's_order": {"agree": 10, "disagree": 0}, "mean_difference": 0.03, "mean_absolute_difference_as_percent_of_the_mean_size": 4.3, "mean_absolute_difference_in_changes_between_members_as_percent_of_their_mean_size": 8.7}}}]}